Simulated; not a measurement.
{"formula": "Tl2ZrSi3O9", "space_group": "P6_3/m", "property": "Bader charges", "method": {"name": "r²SCAN, with Bader's analysis of the density", "program": "our DFT code", "known_error": "In our tests on over 100 crystals, our DFT code's and VASP's mean charges of an element differed by 0.01 e in the median, and by about 0.3 e at most, in perchlorates, where our DFT code's match a calculation with all the electrons."}, "notes": ["Sites are numbered by element in the order of the structure's list, and are given only where an element's atoms differ by 0.05 e or more.", "A Bader charge is not an oxidation state: in a salt it's usually smaller, and in an alloy it also counts how the atoms share the space.", "Our own script averages the atoms' charges, and gives any maximum of the density on a bond between two like atoms of a non-metal or metalloid to those atoms.", "The values leave out spin–orbit coupling.", "The remaining notes are on the crystal's structure and ground state.", "The gap in r²SCAN is typically 20 to 30% too narrow, by our tests.", "With spin–orbit coupling a gap in r²SCAN is usually too narrow, so it needn't be nearer the real one than the gap without."], "structure": {"cell": {"a": 7.02, "c": 10.248}, "sites": [["Tl", "4f", "1/3", "2/3", 0.06], ["Zr", "2b", 0, 0, 0], ["Si", "6h", 0.388, 0.1306, 0.25], ["O", "6h", 0.4901, 0.3987, 0.25], ["O", "12i", 0.0252, 0.7703, 0.6175]], "relaxed_in": "r²SCAN", "starting_structure": "a guess, made by putting other elements into another crystal's structure, and relaxing or resizing it with learned potentials"}, "values": {"mean_charges_e": {"Tl": 0.83, "Zr": 2.79, "Si": 3.33, "O": -1.6}, "charges_of_unlike_sites_e": {"O1": -1.7, "O2": -1.56}, "mean_basin_volumes_Å3": {"Tl": 28.7, "Zr": 10.0, "Si": 2.8, "O": 15.9}}, "ground_state": {"method": "r²SCAN", "program": "our DFT code", "energy_above_hull_meV_per_atom": 0, "magnetic_order": "none"}, "run_times": {"this_property": ["Our DFT code, r²SCAN single point with Bader charges (30 atoms, 108 k-points): 20 s on 16 vCPUs (Intel Xeon)."]}}